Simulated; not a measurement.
{"property": "nucleation of a metal on a surface: a small cluster, flat against heaped", "metal": "Ti", "atoms": 6, "substrate": "W(110)", "series": ["Ti clusters on W(110), by the number of atoms", "Clusters of 6 atoms on W(110), by the metal", "Clusters of 6 Ti atoms, by the substrate"], "slab": "The slab was cut from the bulk crystal, and its lowest 48 atoms are held. Its cell has 96 atoms.", "method": "Plane-wave PAW DFT, with a dipole correction, a 3×3 k-mesh and 0.15 eV of Gaussian smearing, from which the energies are extrapolated to none. r²SCAN+rVV10 (cutoff 450 eV) chose the structures. RPBE (420 eV) and PBEsol (420 eV) relaxed those again wherever they give a value, with no wider search. Each of these has its own lattice constant. In the DFT code each final energy had a search for lower electronic states with collinear spins, which doesn't try every magnetic order. There is no spin–orbit, zero-point or thermal term, and no vibrations were calculated. The free atom is in each method's lowest state, which needn't be the real atom's.", "search": "The learned potentials PET-MAD-S v1.6.0 and PET-OMat-S v1.0.0 (with D3) relaxed 200 random, grown and altered starts, and any that split or came within 4.3 Å of its periodic image was dropped. r²SCAN+rVV10 at 450 eV on a 2×2 k-mesh shifted off Γ began to relax 13 of their low structures, and went on with 6, of which 2 had the full settings. A potential also chose some of the relaxations' steps, but every structure here ends on DFT's own forces (at most 0.06 eV/Å, or 0.08 in the other relaxed methods).", "definitions": "A cluster is heaped if an atom sits on top of others, or stands over 1.2 Å above one and clearly further from the slab, so an upright one counts. Any other is called flat, and can be tilted, puckered or even three-dimensional. Either may be a saddle. One under which a bond of the slab has parted counts apart, as reacted. Reactions, alloying and defects weren't searched for. But for their difference, the energies are of the lower of flat and heaped, and a positive binding is a gain.", "known_errors": "This method missed our own marks against measurements. In r²SCAN+rVV10, dimers' binding on metals had a median error of 47% (0.09 eV; always guessing the measured median gives 34%), too strong in 6 of 14, with the right sign in 10 of 11 changes over 0.1 eV. Lone atoms' binding, nearly all on metals, had a median error of 26% (0.53 eV; always guessing the measured median gives 15%), too strong in 21 of 26, with the right sign in 48 of 62 changes over 0.1 eV. Whether the flat cluster of six is the lower gave the observed wetting in 50 of 59 pairs, and wrongly said 'wets' in 9 and 'does not wet' in 0, while guessing that metals alone are wetted gets 50. No nitride, silica or passivated face was among these. A search of twice the effort from another seed, on 25 random pairs of this sort, ended over 0.1 eV lower for 8 of 129 structures and as much higher for 1 (by at most 1.2 eV, or 11% of that one's binding against free atoms). It found 6 forms that the first hadn't, and missed 3. With a denser mesh (and a metal one layer thicker) or a wider sheet, the binding per atom of 12 clusters of four against free atoms moved by at most 0.09 eV (2%). Heaped less flat moved by at most 0.11 eV (10% of its mean size), but for one case whose new search missed the lowest heap, by 2.0 eV.", "energies_eV": {"heaped less flat, for the whole cluster (positive if flat is lower)": {"r²SCAN+rVV10": 2.23, "RPBE": 2.08, "PBEsol": 2.12}, "binding per atom, against lone adatoms": {"r²SCAN+rVV10": 0.21, "RPBE": 0.28, "PBEsol": 0.39}, "binding of the last atom, against a lone adatom": {"r²SCAN+rVV10": 0.35, "RPBE": 0.4, "PBEsol": 0.51}, "energy per atom over the bulk metal": {"r²SCAN+rVV10": -0.47, "RPBE": -0.39, "PBEsol": -0.41}, "binding per atom, against free atoms": {"r²SCAN+rVV10": 5.35, "RPBE": 5.21, "PBEsol": 6.23}, "binding against two clusters, of 4 and 2 atoms": {"r²SCAN+rVV10": 0.57, "RPBE": 0.51, "PBEsol": 0.61}, "binding against two clusters, of 3 and 3 atoms": {"r²SCAN+rVV10": 0.58, "RPBE": 0.57, "PBEsol": 0.72}}, "agreement_on_the_sign": {"heaped less flat, for the whole cluster (positive if flat is lower)": "all 3 methods agree", "binding per atom, against lone adatoms": "all 3 methods agree"}, "structures_in_r²SCAN+rVV10": {"surface_cell_ang": [[10.95, -7.74], [7.3, 10.33]], "flat": {"shape": "planar", "raised_atoms": 0, "distances_between_neighbours_ang": [2.74, 2.74, 2.88, 2.88, 2.9, 2.9, 3.02, 3.16, 3.16], "each_atom's_nearest_in_the_slab_ang": ["W 2.58, W 2.59, W 2.95", "W 2.61, W 2.64, W 2.94", "W 2.58, W 2.59, W 2.95", "W 2.61, W 2.75", "W 2.60, W 2.65", "W 2.61, W 2.64, W 2.94"], "heights_over_the_clean_slab's_highest_atom_but_H_ang": [2.05, 2.12, 2.05, 2.22, 2.1, 2.12], "largest_move_of_a_slab_atom_but_H_ang": 0.13, "bader_charge_e": 4.01, "atoms'_Hirshfeld_moments_muB": [-0.8, -1.1, 0.8, 0.0, 0.0, 1.1], "moment_of_the_cell_muB": 0.0, "work_function_eV": 3.64, "binding_within_the_cluster_lifted_off_and_frozen_eV": 9.19, "binding_of_that_frozen_cluster_to_the_slab_eV": 22.9, "distance_to_its_periodic_image_ang": 8.2, "atoms_from_its_middle_ang": ["Ti 0.62 -3.07 -0.06", "Ti -1.35 2.19 0.01", "Ti -3.10 -0.44 -0.06", "Ti -0.21 -0.30 0.11", "Ti 1.53 2.16 -0.01", "Ti 2.52 -0.54 0.01"], "nearest_slab_atoms_ang": ["W 1.51 -1.73 -2.08", "W -2.14 0.85 -2.08", "W -3.99 -1.75 -2.11", "W -0.32 -4.34 -2.11", "W 0.61 0.87 -2.07", "W 3.36 0.89 -2.05", "W -0.28 3.47 -2.05", "W 2.46 3.47 -2.11", "W -1.25 -1.76 -1.98", "W -3.04 3.45 -2.06", "W 4.26 -1.71 -2.06", "W 2.43 -4.30 -2.05", "W -4.86 0.85 -2.05"]}, "heaped": {"shape": "three-dimensional", "raised_atoms": 1, "distances_between_neighbours_ang": [2.43, 2.43, 2.66, 2.67, 2.9, 2.95, 3.09, 3.13, 3.14, 3.16], "each_atom's_nearest_in_the_slab_ang": ["W 2.59, W 2.64", "W 2.48, W 2.80", "W 3.28", "W 2.43", "W 2.59, W 2.65, W 2.97", "W 2.59, W 2.63, W 2.88"], "heights_over_the_clean_slab's_highest_atom_but_H_ang": [2.12, 2.13, 3.44, 2.09, 2.14, 2.08], "largest_move_of_a_slab_atom_but_H_ang": 0.16, "bader_charge_e": 3.34, "atoms'_Hirshfeld_moments_muB": [-0.4, 0.5, 1.3, 0.3, 0.6, 1.1], "moment_of_the_cell_muB": 3.6, "work_function_eV": 3.73, "binding_within_the_cluster_lifted_off_and_frozen_eV": 10.31, "binding_of_that_frozen_cluster_to_the_slab_eV": 19.55, "distance_to_its_periodic_image_ang": 7.8, "atoms_from_its_middle_ang": ["Ti -1.84 0.74 -0.21", "Ti 1.31 0.88 -0.21", "Ti -0.02 -0.67 1.11", "Ti -1.19 -2.32 -0.25", "Ti 1.88 -2.02 -0.20", "Ti -0.14 3.38 -0.25"], "nearest_slab_atoms_ang": ["W -1.87 -3.25 -2.39", "W 1.85 2.05 -2.33", "W -0.89 1.97 -2.29", "W 0.89 -3.22 -2.27", "W 0.91 4.60 -2.33", "W -2.74 -0.64 -2.27", "W 2.74 -0.61 -2.26", "W 0.01 -0.64 -2.17", "W -1.83 4.55 -2.28", "W 3.64 -3.19 -2.28", "W -3.65 1.96 -2.27"]}}, "lone_adatom": {"binding_against_the_free_atom_eV": {"r²SCAN+rVV10": 5.14, "RPBE": 4.92, "PBEsol": 5.85}, "in_r²SCAN+rVV10": {"each_atom's_nearest_in_the_slab_ang": ["W 2.57, W 2.57, W 2.93, W 2.93"], "heights_over_the_clean_slab's_highest_atom_but_H_ang": [2.0], "largest_move_of_a_slab_atom_but_H_ang": 0.07, "bader_charge_e": 0.85, "atoms'_Hirshfeld_moments_muB": [1.2], "moment_of_the_cell_muB": 1.5, "work_function_eV": 4.42}}, "free_atom's_unpaired_electrons": {"r²SCAN+rVV10": 4.0, "RPBE": 3.7, "PBEsol": 4.0}, "bulk_metal_cohesive_energy_eV": {"r²SCAN+rVV10": 4.87, "RPBE": 4.81, "PBEsol": 5.82}, "clean_slab_in_r²SCAN+rVV10": {"work_function_eV": 4.98}, "other_runs": "Those of the lone adatom, the clean slab and the other references are in this pair's record of two atoms, and each smaller cluster's in its own.", "run_times": ["search for a cluster's structures on the learned potential PET-MAD-S v1.6.0 (102 atoms): 284 s on 8 vCPUs (Intel Xeon).", "search for a cluster's structures on the learned potential PET-OMat-S v1.0.0 (102 atoms): 193 s on 8 vCPUs (AMD EPYC).", "r²SCAN+rVV10 points of a first look at a cluster (first steps chosen on PET-MAD-S v1.6.0, corrected to them), in the DFT code, 8 runs (102 atoms): 413 to 1,627 s each on 16 vCPUs (AMD EPYC, Intel Xeon).", "r²SCAN+rVV10 points of a first look at a cluster (first steps chosen on PET-OMat-S v1.0.0, corrected to them), in the DFT code, 5 runs (102 atoms): 390 to 1,558 s each on 16 vCPUs (AMD EPYC, Intel Xeon).", "r²SCAN+rVV10 points that relax a cluster (first steps chosen on PET-MAD-S v1.6.0, corrected to them), in the DFT code, 2 runs (102 atoms): 600 s each on 16 vCPUs (AMD EPYC, Intel Xeon).", "r²SCAN+rVV10 points that relax a cluster, with the search for lower states (first steps chosen on PET-OMat-S v1.0.0, corrected to them), in the DFT code (102 atoms): 8,132 s on 32 vCPUs (Intel Xeon).", "r²SCAN+rVV10 points that relax a cluster, with the search for lower states, in the DFT code (102 atoms): 2,560 s on 32 vCPUs (Intel Xeon).", "r²SCAN+rVV10 points that relax a cluster, with the search for lower states (first steps chosen on PET-MAD-S v1.6.0, corrected to them), in the DFT code (102 atoms): 4,291 s on 32 vCPUs (Intel Xeon).", "RPBE points that relax a cluster, with the search for lower states (first steps chosen on PET-OMat-S v1.0.0, corrected to them), in the DFT code (102 atoms): 1,067 s on 32 vCPUs (AMD EPYC).", "PBEsol points that relax a cluster, with the search for lower states (first steps chosen on PET-OMat-S v1.0.0, corrected to them), in the DFT code (102 atoms): 1,728 s on 32 vCPUs (Intel Xeon).", "r²SCAN+rVV10 single points of a cluster lifted off its slab, with the search for lower states, in the DFT code, 2 runs (6 atoms): 1,675 to 2,243 s each on 8 vCPUs (AMD EPYC 9755).", "RPBE points that relax a cluster, with the search for lower states (first steps chosen on PET-MAD-S v1.6.0, corrected to them), in the DFT code (102 atoms): 885 s on 32 vCPUs (Intel Xeon).", "PBEsol points that relax a cluster, with the search for lower states (first steps chosen on PET-MAD-S v1.6.0, corrected to them), in the DFT code (102 atoms): 1,295 s on 32 vCPUs (AMD EPYC)."]}